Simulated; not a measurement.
{"material": "I-42d AgGaTe₂(101) on I4₁/amd YVO₄(100)", "family": "junctions of semiconductors and insulators", "design": {"substrate": "YVO4", "film": "AgGaTe2", "fit": 1}, "method": "One abrupt interface between two stoichiometric slabs in vacuum, at 0 K, with the film strained to the substrate. Indices are on the axes of each space group's standard setting. Each crystal was relaxed beforehand in r²SCAN+rVV10 in VASP. The learned potential PET-MAD ranked its faces and endings, and with D3 chose the arrangement, and but for magnetic metals and some other magnets set the film's thinning and inner displacements and each slab's far face, which DFT holds as they are. r²SCAN+rVV10 in our DFT code (PAW, 480 eV, dipole correction) relaxed up to 6 Å on each side of the interface, and the same atoms of each slab alone, for up to three pairs of endings. The values are those of the pair with the highest work of separation less the cost of its two cuts, which is the potential's less what the bare slabs gain in DFT. Band edges are those of the unstrained bulk crystals in HSE06, plus any spin–orbit shift from r²SCAN in VASP, lined up by the atoms' potentials in each slab's middle, and followed to the interface along any field there.", "check_against_measurements": {"summary": "The valence offsets were compared with published measurements on 103 pairs, whatever face was measured, and the conduction offsets on 40, many of them derived from measured gaps. They were 0.91 and 0.93 eV off (root mean square). Half of the valence offsets were within 0.38 eV, but 19 missed by over 1 eV, and the worst by 3.9 eV. Sorted afterwards, those with a face that is said to be made neutral by a partly filled plane, or with a warning of a field, did no better than predicting no change, and those with a gap of over 6 eV were about 1.2 eV off. The work and the dipole are unchecked. About a fifth of the library was added after this comparison: most of its magnets, ordered alloys and semimetals, every crystal of over 24 atoms, and those with Pr, Nd or a noble gas.", "properties": {"valence offset": {"bar": "missed, with a mean error in a change of 0.92 eV, against a bar of 0.35 and 1.76 for predicting no change", "least_change_taken_as_resolved": "0.95 eV"}, "conduction offset": {"bar": "missed, with a mean error in a change of 0.70 eV, against a bar of 0.35 and 1.42 for predicting no change", "least_change_taken_as_resolved": "0.95 eV"}}}, "known_limit": "Our DFT code often warns that a k-mesh, which is shifted off Γ, lacks the crystal's symmetry. For 107 bulk crystals with that warning, the HSE06 gaps were within 0.1 eV of VASP's. Its effect on the slabs is untested.", "warnings": ["Nothing tests how far the two crystals would react in time, or whether this interface could be grown. Other faces, endings or oxygen contents can give very different values."], "caution": "Some of these results are doubtful; see the notes after them.", "substrate": {"formula": "YVO4", "space_group": "I4_1/amd", "lattice_lengths_A": [7.104, 7.104, 6.284], "face": "(100)", "cells_in_the_ending": 1, "outer_planes_before_relaxing": "O₂, Y₂V₂O₄ at 1.3 Å, O₂ at 2.6 Å", "on_the_relaxed_bare_face": "each element's outermost atom lies at a depth of 0.0 Å for O, 1.2 Å for V and 1.3 Å for Y", "hse06_gap_eV": 4.45, "r2scan_rvv10_gap_without_spin_orbit_coupling_eV": 3.3, "spin_orbit_coupling_included": true, "bare_ionisation_energy_eV": 8.65, "bare_electron_affinity_eV": 4.2}, "film": {"formula": "AgGaTe2", "space_group": "I-42d", "lattice_lengths_A": [6.32, 6.32, 12.068], "face": "(101)", "cells_in_the_ending": 1, "outer_planes_before_relaxing": "Te, Ga at 0.6 Å, Te at 1.3 Å, Ga at 2.0 Å", "on_the_relaxed_bare_face": "each element's outermost atom lies at a depth of 0.0 Å for Te, 1.2 Å for Ga and 3.2 Å for Ag", "note": "The lattice lengths are the unstrained crystal's, and the bare levels the strained film's.", "hse06_gap_eV": 1.06, "r2scan_rvv10_gap_without_spin_orbit_coupling_eV": 0.77, "spin_orbit_coupling_included": true, "bare_ionisation_energy_eV": 5.25, "bare_electron_affinity_eV": 4.19}, "fit": "2 cells of AgGaTe₂(101) on 2 of YVO₄(100), with [010] along [001], in 89.3 Å² and 208 atoms; the film is strained by +4.3% and −0.6% in the plane and −1.5% along its normal", "values": {"valence_offset_eV": 3.85, "conduction_offset_eV": 0.45, "work_of_separation_J_per_m2": 0.3, "shortest_distance_across_A": 1.97, "interface_dipole_eV": 0.45, "alignment": "staggered (type II), with the lower conduction edge in YVO₄ and the higher valence edge in AgGaTe₂"}, "standard_errors": {}, "definitions": {"valence_offset_eV": "The film's valence edge less the substrate's.", "conduction_offset_eV": "The film's conduction edge less the substrate's.", "work_of_separation_J_per_m2": "The energy to part the interface into two relaxed slabs, with the film still strained.", "shortest_distance_across_A": "The shortest distance between an atom of the substrate and one of the film.", "interface_dipole_eV": "How far joining raises the film's levels against the substrate's, from where a common vacuum level puts them."}, "search": ["the learned potential PET-MAD, with D3's dispersion, relaxed 32 placings of 2 pairs of endings, and has a work of separation of 0.33 J/m² for this one", "YVO₄ ends, before relaxing and in one cell of its face, in O₂, Y₂V₂O₄ at 1.3 Å, O₂ at 2.6 Å", "AgGaTe₂ ends, before relaxing and in one cell of its face, in Te, Ga at 0.6 Å, Te at 1.3 Å, Ga at 2.0 Å"], "other_endings": ["in the same DFT with AgGaTe₂ ending in Ag, Te at 0.7 Å, Ag at 1.4 Å, Te at 2.2 Å, which ranks 0.04 J/m² behind: valence offset +3.65 eV, conduction offset +0.25 eV, dipole +0.15 eV and work of separation 0.25 J/m², with a bare ionisation energy of 5.15 eV for AgGaTe₂ and Ag–O nearest across (its joined cell's furthest atom, of Ag, moved 1.48 Å; less sure, for a rearranged joined cell and a rearranged bare slab)"], "bonding": "shortest distance across 1.97 Å (Ga–O, the film's atom first); contacts within 1.17 times their covalent radii and 0.7 Å of both atoms' shortest: Ga–O 1.1 per nm² at 1.97 Å, Te–Y 2.2 per nm² at 3.57–3.66 Å", "structure": {"cell_A": [[6.284, 0.0, 0.0], [0.0, 14.208, 0.0], [0.0, 0.0, 56.0]], "symbols": "O O Y Y V V O O O O O O O O Y Y V V O O O O O O O O Y Y V V O O O O O O O O Y Y V V O O O O O O O O Y Y V V O O O O O O O O Y Y V V O O O O O O O O Y Y V V O O O O O O O O Y Y V V O O O O O O O O Y Y V V O O O O O O O O Y Y V V O O O O O O O O Y Y V V O O O O O O O O Y Y V V O O O O O O Ag Te Ag Te Ga Te Ga Te Ag Te Ag Te Ga Te Ga Te Ag Te Ag Te Ga Te Ga Te Ag Te Ag Te Ga Te Ga Te Ag Te Ag Te Ga Te Ga Te Ag Te Ag Te Ga Te Ga Te Ag Te Ag Te Ga Te Ga Te Ag Te Ag Te Ga Te Ga Te", "substrate_atoms": 144, "positions_from_the_learned_potential_A": [[5.12, 3.55, 6.63], [5.88, 0.0, 6.63], [1.53, 14.2, 7.95], [3.18, 3.55, 7.95], [6.28, 3.55, 7.81], [4.73, 14.21, 7.81], [1.14, 2.25, 7.76], [3.58, 1.3, 7.76], [1.14, 4.85, 7.75], [3.58, 5.8, 7.76], [5.78, 14.2, 9.19], [5.22, 3.55, 9.19], [2.04, 14.2, 10.13], [2.68, 3.55, 10.13], [4.73, 3.55, 11.41], [6.27, 14.21, 11.42], [3.14, 14.21, 11.44], [1.58, 3.55, 11.44], [4.23, 5.8, 11.45], [0.48, 4.86, 11.44], [4.23, 1.31, 11.44], [0.49, 2.24, 11.44], [2.67, 3.55, 12.74], [2.05, 0.0, 12.74], [5.19, 3.55, 13.67], [5.81, 0.0, 13.67], [1.57, 0.0, 14.98], [3.14, 3.55, 14.98], [0.0, 3.55, 14.98], [4.71, 0.0, 14.98], [1.09, 2.24, 14.98], [3.62, 1.31, 14.98], [1.09, 4.87, 14.98], [3.62, 5.79, 14.98], [5.81, 0.0, 16.3], [5.19, 3.55, 16.3], [2.05, 0.0, 17.22], [2.67, 3.55, 17.22], [4.71, 3.55, 18.54], [0.0, 0.0, 18.54], [3.14, 0.0, 18.54], [1.57, 3.55, 18.54], [4.24, 5.79, 18.54], [0.48, 4.87, 18.54], [4.24, 1.31, 18.54], [0.48, 2.24, 18.54], [2.67, 3.55, 19.85], [2.05, 0.0, 19.85], [5.19, 3.55, 20.77], [5.81, 0.0, 20.77], [1.6, 0.0, 22.08], [3.13, 3.56, 22.07], [6.28, 3.55, 22.08], [4.73, 0.01, 22.09], [1.08, 2.24, 22.08], [3.63, 1.31, 22.1], [1.08, 4.86, 22.08], [3.62, 5.79, 22.08], [5.85, 0.02, 23.4], [5.17, 3.55, 23.39], [2.09, 0.08, 24.45], [2.62, 3.57, 24.3], [4.64, 3.57, 25.56], [6.27, 14.18, 25.56], [3.14, 0.0, 25.78], [1.53, 3.51, 25.64], [4.23, 5.8, 25.73], [0.42, 4.83, 25.78], [4.26, 1.27, 25.82], [0.39, 2.21, 25.63], [2.65, 3.35, 26.85], [1.95, 7.13, 26.88], [5.12, 10.65, 6.63], [5.88, 7.1, 6.63], [1.53, 7.1, 7.95], [3.18, 10.65, 7.95], [6.28, 10.65, 7.81], [4.73, 7.1, 7.81], [1.14, 9.35, 7.76], [3.58, 8.4, 7.76], [1.14, 11.95, 7.75], [3.58, 12.9, 7.76], [5.78, 7.1, 9.19], [5.22, 10.66, 9.19], [2.04, 7.1, 10.13], [2.68, 10.66, 10.13], [4.73, 10.66, 11.41], [6.27, 7.1, 11.42], [3.14, 7.1, 11.44], [1.58, 10.66, 11.44], [4.23, 12.9, 11.45], [0.48, 11.96, 11.44], [4.23, 8.41, 11.44], [0.49, 9.35, 11.44], [2.67, 10.66, 12.74], [2.05, 7.1, 12.74], [5.19, 10.66, 13.67], [5.81, 7.1, 13.67], [1.57, 7.1, 14.98], [3.14, 10.66, 14.98], [0.0, 10.66, 14.98], [4.71, 7.1, 14.98], [1.09, 9.34, 14.98], [3.62, 8.42, 14.98], [1.09, 11.97, 14.98], [3.62, 12.89, 14.98], [5.81, 7.1, 16.3], [5.19, 10.66, 16.3], [2.05, 7.1, 17.22], [2.67, 10.66, 17.22], [4.71, 10.66, 18.54], [0.0, 7.1, 18.54], [3.14, 7.1, 18.54], [1.57, 10.66, 18.54], [4.24, 12.89, 18.54], [0.48, 11.97, 18.54], [4.24, 8.42, 18.54], [0.48, 9.34, 18.54], [2.67, 10.66, 19.85], [2.05, 7.1, 19.85], [5.19, 10.66, 20.77], [5.81, 7.1, 20.77], [1.58, 7.11, 22.07], [3.15, 10.65, 22.06], [0.01, 10.66, 22.07], [4.72, 7.1, 22.07], [1.09, 9.35, 22.06], [3.63, 8.41, 22.07], [1.1, 11.97, 22.09], [3.64, 12.91, 22.12], [5.82, 7.11, 23.39], [5.19, 10.64, 23.38], [2.07, 7.13, 24.32], [2.7, 10.54, 24.29], [4.71, 10.63, 25.56], [0.03, 7.11, 25.55], [3.11, 7.13, 25.69], [1.61, 10.66, 25.62], [4.23, 12.92, 25.66], [0.52, 12.0, 25.47], [4.28, 8.41, 25.78], [0.45, 9.38, 25.77], [2.74, 10.79, 26.84], [2.0, 14.21, 27.12], [1.5, 6.9, 48.64], [5.73, 5.45, 49.37], [1.25, 3.99, 47.95], [3.37, 8.4, 47.54], [4.84, 6.19, 47.04], [3.37, 4.07, 46.25], [1.65, 9.0, 45.61], [0.08, 6.94, 45.0], [1.58, 4.75, 44.23], [3.13, 9.68, 43.53], [4.72, 7.52, 42.82], [3.23, 5.29, 42.06], [4.77, 3.2, 41.45], [0.2, 8.16, 40.77], [1.62, 6.01, 40.09], [0.08, 3.91, 39.47], [4.72, 8.79, 38.72], [3.13, 6.63, 38.01], [4.72, 4.46, 37.31], [0.09, 9.34, 36.55], [1.63, 7.25, 35.93], [0.2, 5.1, 35.25], [1.62, 2.95, 34.58], [3.22, 7.96, 33.96], [4.73, 5.75, 33.14], [3.13, 3.53, 32.52], [1.73, 8.86, 31.76], [0.42, 6.42, 31.27], [1.66, 4.15, 30.4], [3.36, 9.26, 29.56], [4.48, 7.01, 30.12], [3.62, 4.95, 28.93], [4.64, 14.0, 48.64], [2.59, 12.55, 49.37], [4.39, 11.1, 47.95], [0.23, 1.3, 47.54], [1.7, 13.29, 47.04], [0.23, 11.17, 46.25], [4.79, 1.89, 45.61], [3.23, 14.04, 45.0], [4.72, 11.85, 44.23], [6.27, 2.58, 43.53], [1.58, 0.42, 42.82], [0.09, 12.4, 42.06], [1.63, 10.31, 41.45], [3.34, 1.05, 40.77], [4.77, 13.11, 40.09], [3.22, 11.02, 39.47], [1.58, 1.69, 38.72], [6.27, 13.73, 38.01], [1.58, 11.56, 37.31], [3.23, 2.24, 36.55], [4.77, 0.15, 35.93], [3.34, 12.2, 35.25], [4.77, 10.05, 34.58], [0.08, 0.86, 33.96], [1.62, 12.89, 33.15], [6.2, 10.79, 32.51], [4.89, 1.49, 31.64], [3.17, 13.57, 30.96], [4.63, 11.4, 30.45], [0.16, 2.2, 29.43], [1.49, 14.14, 28.98], [6.2, 12.09, 28.52]], "relaxed_positions_A": [[5.12, 3.55, 6.63], [5.88, 0.0, 6.63], [1.53, 14.2, 7.95], [3.18, 3.55, 7.95], [6.28, 3.55, 7.81], [4.73, 14.21, 7.81], [1.14, 2.25, 7.76], [3.58, 1.3, 7.76], [1.14, 4.85, 7.75], [3.58, 5.8, 7.76], [5.78, 14.2, 9.19], [5.22, 3.55, 9.19], [2.04, 14.2, 10.13], [2.68, 3.55, 10.13], [4.73, 3.55, 11.41], [6.27, 14.21, 11.42], [3.14, 14.21, 11.44], [1.58, 3.55, 11.44], [4.23, 5.8, 11.45], [0.48, 4.86, 11.44], [4.23, 1.31, 11.44], [0.49, 2.24, 11.44], [2.67, 3.55, 12.74], [2.05, 0.0, 12.74], [5.19, 3.55, 13.67], [5.81, 0.0, 13.67], [1.57, 0.0, 14.98], [3.14, 3.55, 14.98], [0.0, 3.55, 14.98], [4.71, 0.0, 14.98], [1.09, 2.24, 14.98], [3.62, 1.31, 14.98], [1.09, 4.87, 14.98], [3.62, 5.79, 14.98], [5.81, 0.0, 16.3], [5.19, 3.55, 16.3], [2.05, 0.0, 17.22], [2.67, 3.55, 17.22], [4.71, 3.55, 18.54], [0.0, 0.0, 18.54], [3.14, 0.0, 18.54], [1.57, 3.55, 18.54], [4.24, 5.79, 18.54], [0.48, 4.87, 18.54], [4.24, 1.31, 18.54], [0.48, 2.24, 18.54], [2.67, 3.55, 19.85], [2.05, 0.0, 19.85], [5.19, 3.55, 20.77], [5.81, 0.0, 20.77], [1.6, 0.0, 22.11], [3.13, 3.56, 22.09], [6.28, 3.55, 22.09], [4.73, 0.01, 22.09], [1.08, 2.24, 22.08], [3.63, 1.31, 22.1], [1.07, 4.86, 22.07], [3.62, 5.79, 22.07], [5.84, 0.02, 23.4], [5.18, 3.56, 23.4], [2.09, 0.09, 24.42], [2.63, 3.58, 24.29], [4.65, 3.57, 25.59], [6.27, 14.18, 25.6], [3.13, -0.0, 25.77], [1.53, 3.51, 25.62], [4.22, 5.8, 25.68], [0.41, 4.83, 25.78], [4.26, 1.27, 25.82], [0.39, 2.21, 25.59], [2.64, 3.34, 26.84], [1.97, 7.12, 26.87], [5.12, 10.65, 6.63], [5.88, 7.1, 6.63], [1.53, 7.1, 7.95], [3.18, 10.65, 7.95], [6.28, 10.65, 7.81], [4.73, 7.1, 7.81], [1.14, 9.35, 7.76], [3.58, 8.4, 7.76], [1.14, 11.95, 7.75], [3.58, 12.9, 7.76], [5.78, 7.1, 9.19], [5.22, 10.66, 9.19], [2.04, 7.1, 10.13], [2.68, 10.66, 10.13], [4.73, 10.66, 11.41], [6.27, 7.1, 11.42], [3.14, 7.1, 11.44], [1.58, 10.66, 11.44], [4.23, 12.9, 11.45], [0.48, 11.96, 11.44], [4.23, 8.41, 11.44], [0.49, 9.35, 11.44], [2.67, 10.66, 12.74], [2.05, 7.1, 12.74], [5.19, 10.66, 13.67], [5.81, 7.1, 13.67], [1.57, 7.1, 14.98], [3.14, 10.66, 14.98], [0.0, 10.66, 14.98], [4.71, 7.1, 14.98], [1.09, 9.34, 14.98], [3.62, 8.42, 14.98], [1.09, 11.97, 14.98], [3.62, 12.89, 14.98], [5.81, 7.1, 16.3], [5.19, 10.66, 16.3], [2.05, 7.1, 17.22], [2.67, 10.66, 17.22], [4.71, 10.66, 18.54], [0.0, 7.1, 18.54], [3.14, 7.1, 18.54], [1.57, 10.66, 18.54], [4.24, 12.89, 18.54], [0.48, 11.97, 18.54], [4.24, 8.42, 18.54], [0.48, 9.34, 18.54], [2.67, 10.66, 19.85], [2.05, 7.1, 19.85], [5.19, 10.66, 20.77], [5.81, 7.1, 20.77], [1.58, 7.11, 22.09], [3.15, 10.65, 22.08], [0.01, 10.66, 22.07], [4.71, 7.1, 22.08], [1.09, 9.35, 22.05], [3.63, 8.41, 22.06], [1.1, 11.98, 22.08], [3.64, 12.91, 22.12], [5.81, 7.11, 23.39], [5.2, 10.63, 23.38], [2.06, 7.14, 24.31], [2.71, 10.52, 24.28], [4.72, 10.64, 25.59], [0.03, 7.11, 25.57], [3.12, 7.13, 25.67], [1.62, 10.67, 25.6], [4.23, 12.92, 25.62], [0.53, 12.0, 25.41], [4.29, 8.41, 25.77], [0.46, 9.37, 25.76], [2.74, 10.81, 26.82], [1.99, 14.17, 27.09], [1.47, 6.9, 48.62], [5.7, 5.45, 49.36], [1.22, 3.99, 47.94], [3.34, 8.4, 47.53], [4.81, 6.19, 47.03], [3.34, 4.07, 46.23], [1.62, 9.0, 45.59], [0.06, 6.94, 44.98], [1.56, 4.75, 44.22], [3.1, 9.69, 43.51], [4.7, 7.52, 42.81], [3.2, 5.3, 42.05], [4.74, 3.21, 41.43], [0.17, 8.16, 40.75], [1.6, 6.01, 40.08], [0.06, 3.92, 39.46], [4.7, 8.8, 38.7], [3.1, 6.63, 38.0], [4.7, 4.46, 37.29], [0.06, 9.34, 36.53], [1.6, 7.25, 35.92], [0.17, 5.1, 35.24], [1.6, 2.95, 34.56], [3.2, 7.96, 33.94], [4.75, 5.78, 33.08], [3.12, 3.53, 32.51], [1.71, 8.89, 31.77], [0.46, 6.41, 31.21], [1.65, 4.12, 30.38], [3.36, 9.24, 29.58], [4.47, 7.0, 30.22], [3.65, 4.97, 28.95], [4.61, 14.01, 48.62], [2.56, 12.55, 49.36], [4.36, 11.1, 47.94], [0.2, 1.3, 47.53], [1.67, 13.3, 47.03], [0.2, 11.18, 46.23], [4.76, 1.9, 45.59], [3.2, 14.05, 44.98], [4.7, 11.85, 44.22], [6.24, 2.58, 43.51], [1.55, 0.42, 42.81], [0.06, 12.4, 42.05], [1.6, 10.31, 41.43], [3.31, 1.06, 40.75], [4.74, 13.11, 40.08], [3.2, 11.02, 39.46], [1.56, 1.69, 38.7], [6.24, 13.73, 38.0], [1.55, 11.57, 37.29], [3.2, 2.24, 36.53], [4.74, 0.15, 35.92], [3.31, 12.21, 35.24], [4.74, 10.06, 34.56], [0.06, 0.86, 33.94], [1.61, 12.91, 33.15], [6.18, 10.8, 32.5], [4.9, 1.5, 31.62], [3.16, 13.57, 30.94], [4.6, 11.4, 30.47], [0.14, 2.17, 29.38], [1.46, 14.09, 28.99], [6.21, 12.01, 28.54]], "largest_force_eV_per_A": 0.075}, "notes_on_the_results": {"warnings": ["The joined cell has rearranged, moving an atom of Ga in AgGaTe₂ by 1.2 Å, and another search could end elsewhere."]}, "run_times": ["structure search with the learned potential PET-MAD and D3 (208 atoms): 530 s on 16 vCPUs (AMD EPYC).", "r²SCAN+rVV10 potentials and edges of a bulk crystal in our DFT code, 2 runs (8 to 12 atoms): 8 to 9 s each on 16 vCPUs (AMD EPYC).", "HSE06 band edges of a bulk crystal in our DFT code, 2 runs (8 to 12 atoms): 13 to 21 s each on 16 vCPUs (AMD EPYC, Intel Xeon).", "r²SCAN+rVV10 relaxation of a slab in our DFT code, 5 runs (64 to 208 atoms): 173 to 1,976 s each on 16 vCPUs (Intel Xeon).", "r²SCAN+rVV10 single point of a slab in our DFT code, 5 runs (64 to 208 atoms): 68 to 802 s each on 16 vCPUs (Intel Xeon)."]}